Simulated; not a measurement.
{"material": "I4₁/a CaMoO₄(112) on P6₃mc CdS(11-20)", "family": "junctions of semiconductors and insulators", "design": {"substrate": "CdS", "film": "CaMoO4", "fit": 1}, "method": "One abrupt interface between two stoichiometric slabs in vacuum, at 0 K, with the film strained to the substrate. Indices are on the axes of each space group's standard setting. Each crystal was relaxed beforehand in r²SCAN+rVV10 in VASP. The learned potential PET-MAD ranked its faces and endings, and with D3 chose the arrangement, and but for magnetic metals and some other magnets set the film's thinning and inner displacements and each slab's far face, which DFT holds as they are. r²SCAN+rVV10 in our DFT code (PAW, 480 eV, dipole correction) relaxed up to 6 Å on each side of the interface, and the same atoms of each slab alone, for up to three pairs of endings. The values are those of the pair with the highest work of separation less the cost of its two cuts, which is the potential's less what the bare slabs gain in DFT. Band edges are those of the unstrained bulk crystals in HSE06, plus any spin–orbit shift from r²SCAN in VASP, lined up by the atoms' potentials in each slab's middle, and followed to the interface along any field there.", "check_against_measurements": {"summary": "The valence offsets were compared with published measurements on 103 pairs, whatever face was measured, and the conduction offsets on 40, many of them derived from measured gaps. They were 0.91 and 0.93 eV off (root mean square). Half of the valence offsets were within 0.38 eV, but 19 missed by over 1 eV, and the worst by 3.9 eV. Sorted afterwards, those with a face that is said to be made neutral by a partly filled plane, or with a warning of a field, did no better than predicting no change, and those with a gap of over 6 eV were about 1.2 eV off. The work and the dipole are unchecked. About a fifth of the library was added after this comparison: most of its magnets, ordered alloys and semimetals, every crystal of over 24 atoms, and those with Pr, Nd or a noble gas.", "properties": {"valence offset": {"bar": "missed, with a mean error in a change of 0.92 eV, against a bar of 0.35 and 1.76 for predicting no change", "least_change_taken_as_resolved": "0.95 eV"}, "conduction offset": {"bar": "missed, with a mean error in a change of 0.70 eV, against a bar of 0.35 and 1.42 for predicting no change", "least_change_taken_as_resolved": "0.95 eV"}}}, "known_limit": "Our DFT code often warns that a k-mesh, which is shifted off Γ, lacks the crystal's symmetry. For 107 bulk crystals with that warning, the HSE06 gaps were within 0.1 eV of VASP's. Its effect on the slabs is untested.", "warnings": ["Nothing tests how far the two crystals would react in time, or whether this interface could be grown. Other faces, endings or oxygen contents can give very different values."], "substrate": {"formula": "CdS", "space_group": "P6_3mc", "lattice_lengths_A": [4.149, 4.149, 6.761], "face": "(11-20)", "cells_in_the_ending": 1, "outer_planes_before_relaxing": "Cd₂S₂, Cd₂S₂ at 2.1 Å", "on_the_relaxed_bare_face": "each element's outermost atom lies at a depth of 0.0 Å for S and 0.6 Å for Cd", "hse06_gap_eV": 2.19, "r2scan_rvv10_gap_without_spin_orbit_coupling_eV": 1.59, "spin_orbit_coupling_included": true, "bare_ionisation_energy_eV": 6.67, "bare_electron_affinity_eV": 4.48}, "film": {"formula": "CaMoO4", "space_group": "I4_1/a", "lattice_lengths_A": [5.209, 5.209, 11.305], "face": "(112)", "cells_in_the_ending": 1, "outer_planes_before_relaxing": "O, O₂ at 1.0 Å, Ca₂Mo₂O at 1.7 Å, O at 2.0 Å", "on_the_relaxed_bare_face": "each element's outermost atom lies at a depth of 0.0 Å for O, 1.7 Å for Mo and 1.8 Å for Ca", "note": "The lattice lengths are the unstrained crystal's, and the bare levels the strained film's.", "hse06_gap_eV": 4.82, "r2scan_rvv10_gap_without_spin_orbit_coupling_eV": 3.75, "spin_orbit_coupling_included": true, "bare_ionisation_energy_eV": 8.56, "bare_electron_affinity_eV": 3.74}, "fit": "1 cell of CaMoO₄(112) on 1 of CdS(11-20), with [11-1] along [0001], in 48.6 Å² and 108 atoms; the film is strained by +0.2% and −2.5% in the plane and +1.3% along its normal", "values": {"valence_offset_eV": -2.13, "conduction_offset_eV": 0.5, "work_of_separation_J_per_m2": 0.66, "shortest_distance_across_A": 2.44, "interface_dipole_eV": -0.25, "alignment": "straddling (type I), with the lower conduction edge in CdS and the higher valence edge in CdS"}, "standard_errors": {}, "definitions": {"valence_offset_eV": "The film's valence edge less the substrate's.", "conduction_offset_eV": "The film's conduction edge less the substrate's.", "work_of_separation_J_per_m2": "The energy to part the interface into two relaxed slabs, with the film still strained.", "shortest_distance_across_A": "The shortest distance between an atom of the substrate and one of the film.", "interface_dipole_eV": "How far joining raises the film's levels against the substrate's, from where a common vacuum level puts them."}, "search": ["the learned potential PET-MAD, with D3's dispersion, relaxed 32 placings, and has a work of separation of 0.66 J/m² for this one", "CdS ends, before relaxing and in one cell of its face, in Cd₂S₂, Cd₂S₂ at 2.1 Å", "CaMoO₄ ends, before relaxing and in one cell of its face, in O, O₂ at 1.0 Å, Ca₂Mo₂O at 1.7 Å, O at 2.0 Å"], "other_endings": [], "bonding": "shortest distance across 2.44 Å (O–Cd, the film's atom first); contacts within 1.17 times their covalent radii and 0.7 Å of both atoms' shortest: O–Cd 2.1 per nm² at 2.44 Å, Ca–S 4.1 per nm² at 2.82–2.85 Å", "structure": {"cell_A": [[6.761, 0.0, 0.0], [0.0, 7.187, 0.0], [0.0, 0.0, 50.4]], "symbols": "Cd Cd S S Cd Cd S S Cd Cd S S Cd Cd S S Cd Cd S S Cd Cd S S Cd Cd S S Cd Cd S S Cd Cd S S O O O O Ca Ca Mo Mo O O O O O O O O Ca Ca Mo Mo O O O O O O O O Ca Ca Mo Mo O O O O O O O O Ca Ca Mo Mo O O O O O O O O Ca Ca Mo Mo O O O O O O O O Ca Ca Mo Mo O O O O", "substrate_atoms": 36, "positions_from_the_learned_potential_A": [[6.43, 4.38, 7.41], [3.05, 2.8, 7.41], [4.12, 4.92, 6.8], [0.74, 2.27, 6.79], [6.75, 1.17, 8.91], [3.37, 6.02, 8.92], [4.19, 1.24, 9.02], [0.81, 5.95, 9.01], [6.74, 4.77, 11.11], [3.36, 2.42, 11.11], [4.19, 4.81, 11.04], [0.81, 2.37, 11.04], [0.0, 1.2, 13.13], [3.38, 5.99, 13.13], [4.22, 1.2, 13.13], [0.84, 5.99, 13.13], [0.0, 4.79, 15.21], [3.38, 2.4, 15.21], [4.22, 4.79, 15.21], [0.84, 2.4, 15.21], [0.0, 1.2, 17.28], [3.38, 5.99, 17.28], [4.22, 1.2, 17.28], [0.84, 5.99, 17.28], [6.71, 4.78, 19.31], [3.38, 2.37, 19.37], [4.18, 4.77, 19.37], [0.83, 2.42, 19.34], [0.02, 1.33, 21.5], [3.36, 5.91, 21.53], [4.25, 1.11, 21.4], [0.87, 6.15, 21.22], [6.7, 4.94, 23.16], [3.24, 2.43, 23.23], [4.22, 4.7, 23.55], [0.79, 2.61, 23.49], [0.95, 4.28, 43.61], [4.02, 4.05, 42.72], [6.2, 2.24, 42.49], [3.59, 1.16, 42.3], [1.25, 0.98, 41.72], [4.4, 6.17, 41.75], [1.13, 4.5, 41.94], [4.58, 2.6, 41.91], [2.1, 6.0, 41.76], [6.3, 4.9, 41.21], [1.86, 3.07, 41.1], [5.91, 0.46, 40.52], [4.56, 2.92, 40.13], [1.93, 0.53, 39.54], [4.11, 5.92, 39.45], [1.52, 4.87, 38.99], [5.9, 4.46, 38.79], [2.55, 2.71, 38.78], [5.87, 0.88, 38.79], [2.54, 6.28, 38.7], [0.13, 2.3, 38.56], [4.28, 1.19, 38.04], [6.52, 6.66, 37.93], [3.86, 4.19, 37.42], [2.52, 6.62, 36.96], [6.64, 4.12, 36.44], [2.13, 2.4, 36.33], [6.27, 1.31, 35.87], [3.88, 0.91, 35.62], [0.49, 6.3, 35.62], [3.84, 4.5, 35.66], [0.54, 2.71, 35.59], [4.87, 5.91, 35.38], [2.24, 4.82, 34.92], [4.5, 3.1, 34.81], [1.85, 0.6, 34.29], [0.51, 3.03, 33.83], [4.62, 0.52, 33.32], [0.12, 5.99, 33.2], [4.25, 4.9, 32.74], [1.87, 4.51, 32.5], [5.24, 2.71, 32.5], [1.82, 0.91, 32.53], [5.28, 6.31, 32.47], [2.85, 2.32, 32.26], [0.23, 1.23, 31.79], [2.49, 6.7, 31.68], [6.59, 4.19, 31.16], [5.25, 6.62, 30.71], [2.6, 4.15, 30.17], [4.83, 2.43, 30.08], [2.23, 1.32, 29.6], [6.59, 0.93, 29.39], [3.21, 6.34, 29.38], [6.56, 4.54, 29.42], [3.25, 2.74, 29.32], [0.82, 5.95, 29.12], [4.98, 4.88, 28.68], [0.43, 3.11, 28.59], [4.53, 0.68, 28.05], [3.21, 3.1, 27.56], [0.62, 0.6, 27.06], [2.81, 5.96, 26.84], [0.24, 4.84, 26.45], [4.67, 4.67, 26.34], [1.15, 2.68, 26.33], [4.57, 1.06, 26.29], [1.19, 6.33, 26.19], [5.56, 2.5, 26.02], [3.04, 1.39, 25.44], [5.31, 6.86, 25.52], [1.25, 6.48, 24.46]], "relaxed_positions_A": [[6.43, 4.38, 7.41], [3.05, 2.8, 7.41], [4.12, 4.92, 6.8], [0.74, 2.27, 6.79], [6.75, 1.17, 8.91], [3.37, 6.02, 8.92], [4.19, 1.24, 9.02], [0.81, 5.95, 9.01], [6.74, 4.77, 11.11], [3.36, 2.42, 11.11], [4.19, 4.81, 11.04], [0.81, 2.37, 11.04], [0.0, 1.2, 13.13], [3.38, 5.99, 13.13], [4.22, 1.2, 13.13], [0.84, 5.99, 13.13], [0.0, 4.79, 15.21], [3.38, 2.4, 15.21], [4.22, 4.79, 15.21], [0.84, 2.4, 15.21], [0.0, 1.2, 17.28], [3.38, 5.99, 17.28], [4.22, 1.2, 17.28], [0.84, 5.99, 17.28], [6.7, 4.78, 19.29], [3.37, 2.37, 19.35], [4.18, 4.77, 19.39], [0.83, 2.42, 19.35], [-0.0, 1.33, 21.49], [3.35, 5.9, 21.53], [4.23, 1.1, 21.41], [0.85, 6.15, 21.23], [6.66, 4.93, 23.15], [3.21, 2.42, 23.23], [4.19, 4.69, 23.57], [0.75, 2.61, 23.51], [0.96, 4.28, 43.61], [4.03, 4.05, 42.72], [6.21, 2.24, 42.49], [3.6, 1.16, 42.3], [1.26, 0.98, 41.72], [4.41, 6.17, 41.75], [1.14, 4.5, 41.94], [4.59, 2.61, 41.91], [2.11, 6.01, 41.76], [6.31, 4.91, 41.22], [1.87, 3.07, 41.1], [5.92, 0.46, 40.52], [4.57, 2.92, 40.13], [1.94, 0.53, 39.54], [4.12, 5.92, 39.45], [1.53, 4.87, 39.0], [5.91, 4.46, 38.79], [2.56, 2.71, 38.78], [5.88, 0.88, 38.79], [2.55, 6.28, 38.7], [0.14, 2.31, 38.56], [4.29, 1.2, 38.04], [6.53, 6.66, 37.94], [3.87, 4.2, 37.42], [2.54, 6.62, 36.96], [6.65, 4.12, 36.44], [2.14, 2.4, 36.33], [6.28, 1.31, 35.87], [3.89, 0.92, 35.62], [0.5, 6.31, 35.63], [3.85, 4.51, 35.66], [0.55, 2.72, 35.59], [4.88, 5.92, 35.38], [2.25, 4.82, 34.92], [4.51, 3.11, 34.81], [1.86, 0.61, 34.29], [0.52, 3.03, 33.83], [4.63, 0.53, 33.32], [0.13, 5.99, 33.21], [4.26, 4.9, 32.75], [1.88, 4.51, 32.5], [5.25, 2.72, 32.5], [1.83, 0.91, 32.53], [5.29, 6.31, 32.47], [2.86, 2.32, 32.26], [0.24, 1.23, 31.79], [2.5, 6.7, 31.68], [6.6, 4.2, 31.17], [5.27, 6.62, 30.71], [2.61, 4.15, 30.19], [4.85, 2.44, 30.09], [2.24, 1.33, 29.62], [6.6, 0.93, 29.37], [3.21, 6.34, 29.36], [6.58, 4.54, 29.42], [3.26, 2.74, 29.34], [0.83, 5.95, 29.13], [4.98, 4.87, 28.69], [0.45, 3.11, 28.6], [4.52, 0.68, 28.07], [3.21, 3.11, 27.59], [0.63, 0.61, 27.08], [2.82, 5.96, 26.86], [0.24, 4.85, 26.5], [4.68, 4.67, 26.35], [1.15, 2.68, 26.33], [4.57, 1.05, 26.31], [1.19, 6.33, 26.21], [5.55, 2.5, 26.05], [3.03, 1.39, 25.46], [5.32, 6.87, 25.53], [1.26, 6.46, 24.49]], "largest_force_eV_per_A": 0.055}, "run_times": ["structure search with the learned potential PET-MAD and D3 (108 atoms): 300 s on 16 vCPUs (AMD EPYC).", "r²SCAN+rVV10 potentials and edges of a bulk crystal in our DFT code, 2 runs (4 to 12 atoms): 5 to 6 s each on 16 vCPUs (AMD EPYC, Intel Xeon).", "HSE06 band edges of a bulk crystal in our DFT code, 2 runs (4 to 12 atoms): 10 to 23 s each on 16 vCPUs (AMD EPYC, Intel Xeon).", "r²SCAN+rVV10 relaxation of a slab in our DFT code, 3 runs (36 to 108 atoms): 38 to 262 s each on 16 vCPUs (AMD EPYC, Intel Xeon).", "r²SCAN+rVV10 single point of a slab in our DFT code, 3 runs (36 to 108 atoms): 45 to 202 s each on 16 vCPUs (Intel Xeon)."]}